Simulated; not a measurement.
{"material": "C2/c Ta₂O₅(100) on R-3 MgPdF₆(01-12)", "family": "junctions of semiconductors and insulators", "design": {"substrate": "MgPdF6", "film": "Ta2O5", "fit": 1}, "method": "One abrupt interface between two stoichiometric slabs in vacuum, at 0 K, with the film strained to the substrate. Indices are on the axes of each space group's standard setting. Each crystal was relaxed beforehand in r²SCAN+rVV10 in VASP. The learned potential PET-MAD ranked its faces and endings, and with D3 chose the arrangement, and but for magnetic metals and some other magnets set the film's thinning and inner displacements and each slab's far face, which DFT holds as they are. r²SCAN+rVV10 in our DFT code (PAW, 480 eV, dipole correction) relaxed up to 6 Å on each side of the interface, and the same atoms of each slab alone, for up to three pairs of endings. The values are those of the pair with the highest work of separation less the cost of its two cuts, which is the potential's less what the bare slabs gain in DFT. Band edges are those of the unstrained bulk crystals in HSE06, plus any spin–orbit shift from r²SCAN in VASP, lined up by the atoms' potentials in each slab's middle, and followed to the interface along any field there.", "check_against_measurements": {"summary": "The valence offsets were compared with published measurements on 103 pairs, whatever face was measured, and the conduction offsets on 40, many of them derived from measured gaps. They were 0.91 and 0.93 eV off (root mean square). Half of the valence offsets were within 0.38 eV, but 19 missed by over 1 eV, and the worst by 3.9 eV. Sorted afterwards, those with a face that is said to be made neutral by a partly filled plane, or with a warning of a field, did no better than predicting no change, and those with a gap of over 6 eV were about 1.2 eV off. The work and the dipole are unchecked. About a fifth of the library was added after this comparison: most of its magnets, ordered alloys and semimetals, every crystal of over 24 atoms, and those with Pr, Nd or a noble gas.", "properties": {"valence offset": {"bar": "missed, with a mean error in a change of 0.92 eV, against a bar of 0.35 and 1.76 for predicting no change", "least_change_taken_as_resolved": "0.95 eV"}, "conduction offset": {"bar": "missed, with a mean error in a change of 0.70 eV, against a bar of 0.35 and 1.42 for predicting no change", "least_change_taken_as_resolved": "0.95 eV"}}}, "known_limit": "Our DFT code often warns that a k-mesh, which is shifted off Γ, lacks the crystal's symmetry. For 107 bulk crystals with that warning, the HSE06 gaps were within 0.1 eV of VASP's. Its effect on the slabs is untested.", "warnings": ["This is the B form of Ta₂O₅, which is made under pressure, and not the form of usual films.", "Nothing tests how far the two crystals would react in time, or whether this interface could be grown. Other faces, endings or oxygen contents can give very different values."], "caution": "Some of these results are doubtful; see the notes after them.", "substrate": {"formula": "MgPdF6", "space_group": "R-3", "lattice_lengths_A": [4.859, 4.859, 13.521], "face": "(01-12)", "cells_in_the_ending": 1, "outer_planes_before_relaxing": "F, F₂ at 1.2 Å, MgPd at 1.8 Å, F₂ at 2.3 Å (the cut goes through a plane of F₂, and leaves it partly filled, with F)", "on_the_relaxed_bare_face": "each element's outermost atom lies at a depth of 0.0 Å for F, 1.7 Å for Pd and 1.9 Å for Mg", "hse06_gap_eV": 4.24, "r2scan_rvv10_gap_without_spin_orbit_coupling_eV": 2.47, "spin_orbit_coupling_included": true, "bare_ionisation_energy_eV": 11.01, "bare_electron_affinity_eV": 6.77}, "film": {"formula": "Ta2O5", "space_group": "C2/c", "lattice_lengths_A": [12.798, 4.838, 5.511], "face": "(100)", "cells_in_the_ending": 1, "outer_planes_before_relaxing": "O₂, Ta₂ at 0.8 Å, O₂ at 1.2 Å, O₂ at 2.5 Å", "on_the_relaxed_bare_face": "each element's outermost atom lies at a depth of 0.0 Å for O and 0.8 Å for Ta", "note": "The lattice lengths are the unstrained crystal's, and the bare levels the strained film's.", "hse06_gap_eV": 4.69, "r2scan_rvv10_gap_without_spin_orbit_coupling_eV": 3.68, "spin_orbit_coupling_included": true, "bare_ionisation_energy_eV": 8.94, "bare_electron_affinity_eV": 4.25}, "fit": "1 cell of Ta₂O₅(100) on 1 of MgPdF₆(01-12), with [010] along [2-1-10], in 25.8 Å² and 90 atoms; the film is strained by +0.4% and −3.7% in the plane and +0.8% along its normal", "values": {"valence_offset_eV": 2.11, "conduction_offset_eV": 2.56, "work_of_separation_J_per_m2": 0.56, "shortest_distance_across_A": 2.22, "interface_dipole_eV": 0.04, "alignment": "staggered (type II), with the lower conduction edge in MgPdF₆ and the higher valence edge in Ta₂O₅"}, "standard_errors": {}, "definitions": {"valence_offset_eV": "The film's valence edge less the substrate's.", "conduction_offset_eV": "The film's conduction edge less the substrate's.", "work_of_separation_J_per_m2": "The energy to part the interface into two relaxed slabs, with the film still strained.", "shortest_distance_across_A": "The shortest distance between an atom of the substrate and one of the film.", "interface_dipole_eV": "How far joining raises the film's levels against the substrate's, from where a common vacuum level puts them."}, "search": ["the learned potential PET-MAD, with D3's dispersion, relaxed 32 placings, and has a work of separation of 0.71 J/m² for this one", "MgPdF₆ ends, before relaxing and in one cell of its face, in F, F₂ at 1.2 Å, MgPd at 1.8 Å, F₂ at 2.3 Å (the cut goes through a plane of F₂, and leaves it partly filled, with F)", "Ta₂O₅ ends, before relaxing and in one cell of its face, in O₂, Ta₂ at 0.8 Å, O₂ at 1.2 Å, O₂ at 2.5 Å"], "other_endings": [], "bonding": "shortest distance across 2.22 Å (Ta–F, the film's atom first); contacts within 1.17 times their covalent radii and 0.7 Å of both atoms' shortest: Ta–F 3.9 per nm² at 2.22 Å", "structure": {"cell_A": [[4.859, 0.0, 0.0], [0.0, 5.309, 0.0], [0.0, 0.0, 53.76]], "symbols": "F F F Mg Pd F F F F F F Mg Pd F F F F F F Mg Pd F F F F F F Mg Pd F F F F F F Mg Pd F F F F F F Mg Pd F F F O O Ta Ta O O O O O O Ta Ta O O O O Ta Ta O O O O O O Ta Ta O O O O Ta Ta O O O O O O Ta Ta O O", "substrate_atoms": 48, "positions_from_the_learned_potential_A": [[4.17, 2.33, 6.53], [1.55, 3.16, 7.72], [0.88, 0.51, 7.72], [2.35, 4.76, 8.47], [0.01, 2.14, 8.25], [4.02, 3.79, 8.77], [3.32, 1.12, 8.76], [0.72, 1.93, 10.07], [1.63, 4.59, 10.24], [3.96, 0.05, 11.37], [3.24, 2.74, 11.4], [0.0, 1.72, 11.91], [2.42, 4.38, 11.97], [1.61, 0.71, 12.49], [0.87, 3.4, 12.51], [3.17, 4.15, 13.71], [4.12, 1.51, 13.78], [1.56, 2.26, 14.98], [0.82, 4.95, 15.0], [2.43, 3.95, 15.53], [0.0, 1.29, 15.53], [4.04, 2.94, 16.06], [3.3, 0.32, 16.08], [0.74, 1.07, 17.28], [1.69, 3.74, 17.35], [3.99, 4.49, 18.55], [3.25, 1.87, 18.57], [0.0, 0.86, 19.1], [2.43, 3.52, 19.1], [1.61, 5.16, 19.64], [0.87, 2.54, 19.65], [3.17, 3.29, 20.86], [4.12, 0.65, 20.92], [1.56, 1.4, 22.13], [0.82, 4.09, 22.14], [2.44, 3.09, 22.67], [0.0, 0.43, 22.66], [4.03, 2.06, 23.26], [3.33, 4.75, 23.28], [0.77, 0.2, 24.41], [1.67, 2.9, 24.58], [3.91, 3.59, 25.94], [3.15, 0.93, 25.83], [4.84, 5.27, 26.12], [2.32, 2.59, 26.35], [1.48, 4.23, 26.93], [0.74, 1.6, 26.8], [2.96, 2.18, 28.14], [0.14, 1.72, 47.23], [4.54, 4.37, 47.23], [1.0, 3.23, 46.4], [3.69, 0.58, 46.41], [2.11, 4.81, 46.45], [2.58, 2.16, 46.44], [4.26, 0.45, 44.6], [0.43, 3.1, 44.6], [2.68, 3.81, 43.25], [2.01, 1.16, 43.26], [3.59, 0.06, 42.87], [1.11, 2.71, 42.87], [4.4, 1.8, 42.03], [0.29, 4.45, 42.03], [2.72, 0.14, 40.93], [1.97, 2.8, 40.93], [3.52, 1.89, 40.09], [1.18, 4.55, 40.09], [4.49, 3.4, 39.7], [0.21, 0.75, 39.7], [1.9, 4.19, 38.36], [2.8, 1.53, 38.36], [0.21, 2.32, 37.01], [4.49, 4.97, 37.01], [1.18, 3.83, 36.62], [3.52, 1.17, 36.62], [1.98, 0.27, 35.78], [2.72, 2.92, 35.78], [0.29, 3.9, 34.69], [4.4, 1.26, 34.68], [1.12, 0.32, 33.86], [3.61, 2.96, 33.75], [2.01, 1.89, 33.46], [2.68, 4.54, 33.45], [4.22, 2.61, 32.02], [0.36, 5.23, 32.18], [2.62, 0.81, 30.44], [2.09, 3.52, 30.4], [3.65, 2.44, 30.16], [1.01, 5.1, 30.41], [4.58, 4.0, 29.49], [0.22, 1.29, 29.54]], "relaxed_positions_A": [[4.17, 2.33, 6.53], [1.55, 3.16, 7.72], [0.88, 0.51, 7.72], [2.35, 4.76, 8.47], [0.01, 2.14, 8.25], [4.02, 3.79, 8.77], [3.32, 1.12, 8.76], [0.72, 1.93, 10.07], [1.63, 4.59, 10.24], [3.96, 0.05, 11.37], [3.24, 2.74, 11.4], [0.0, 1.72, 11.91], [2.42, 4.38, 11.97], [1.61, 0.71, 12.49], [0.87, 3.4, 12.51], [3.17, 4.15, 13.71], [4.12, 1.51, 13.78], [1.56, 2.26, 14.98], [0.82, 4.95, 15.0], [2.43, 3.95, 15.53], [0.0, 1.29, 15.53], [4.04, 2.94, 16.06], [3.3, 0.32, 16.08], [0.74, 1.07, 17.28], [1.69, 3.74, 17.35], [3.99, 4.49, 18.55], [3.25, 1.87, 18.57], [0.0, 0.86, 19.1], [2.43, 3.52, 19.1], [1.61, 5.16, 19.64], [0.87, 2.54, 19.65], [3.17, 3.29, 20.86], [4.12, 0.65, 20.92], [1.56, 1.4, 22.13], [0.82, 4.09, 22.14], [2.43, 3.08, 22.7], [0.0, 0.43, 22.67], [4.04, 2.07, 23.23], [3.32, 4.76, 23.25], [0.74, 0.2, 24.42], [1.69, 2.93, 24.55], [3.94, 3.59, 25.9], [3.19, 0.93, 25.77], [4.84, 5.26, 26.21], [2.35, 2.59, 26.33], [1.52, 4.24, 26.94], [0.77, 1.62, 26.78], [3.01, 2.13, 28.06], [0.16, 1.72, 47.15], [4.56, 4.37, 47.15], [1.02, 3.23, 46.33], [3.71, 0.57, 46.33], [2.12, 4.81, 46.37], [2.6, 2.16, 46.37], [4.28, 0.44, 44.53], [0.45, 3.1, 44.53], [2.7, 3.81, 43.18], [2.03, 1.15, 43.18], [3.61, 0.06, 42.79], [1.12, 2.71, 42.79], [4.42, 1.8, 41.96], [0.31, 4.45, 41.96], [2.74, 0.14, 40.85], [1.99, 2.79, 40.85], [3.54, 1.89, 40.01], [1.19, 4.54, 40.01], [4.51, 3.4, 39.63], [0.22, 0.75, 39.63], [1.91, 4.18, 38.28], [2.82, 1.53, 38.28], [0.23, 2.31, 36.93], [4.5, 4.97, 36.93], [1.19, 3.83, 36.54], [3.54, 1.17, 36.54], [1.99, 0.27, 35.71], [2.74, 2.92, 35.71], [0.31, 3.89, 34.6], [4.41, 1.24, 34.6], [1.13, 0.32, 33.79], [3.62, 2.97, 33.72], [2.04, 1.88, 33.38], [2.68, 4.52, 33.38], [4.26, 2.63, 31.97], [0.37, 5.25, 32.09], [2.61, 0.87, 30.37], [2.12, 3.55, 30.31], [3.69, 2.46, 30.15], [1.02, 5.11, 30.33], [4.58, 4.02, 29.39], [0.23, 1.32, 29.46]], "largest_force_eV_per_A": 0.035}, "notes_on_the_results": {"warnings": ["MgPdF₆'s bare levels, and so the dipole, are those of its partly filled plane, and may be far from a real surface's. So may the line-up, where the crystals hardly bond.", "The slab of Ta₂O₅ carries a field, by which its levels are put 0.19 eV higher at the interface than in its middle. The values are less sure for that.", "The joined cell has next to no gap in r²SCAN, so the offsets depend on how the states there are filled."]}, "run_times": ["structure search with the learned potential PET-MAD and D3 (90 atoms): 310 s on 16 vCPUs (AMD EPYC).", "r²SCAN+rVV10 potentials and edges of a bulk crystal in our DFT code, 2 runs (8 to 14 atoms): 9 to 14 s each on 16 vCPUs (Intel Xeon).", "HSE06 band edges of a bulk crystal in our DFT code, 2 runs (8 to 14 atoms): 10 to 21 s each on 16 vCPUs (AMD EPYC, Intel Xeon).", "r²SCAN+rVV10 relaxation of a slab in our DFT code, 3 runs (42 to 90 atoms): 39 to 341 s each on 16 vCPUs (AMD EPYC).", "r²SCAN+rVV10 single point of a slab in our DFT code, 3 runs (42 to 90 atoms): 30 to 133 s each on 16 vCPUs (AMD EPYC, Intel Xeon)."]}